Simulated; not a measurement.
{"formula": "Cu2CdSnS4", "space_group": "Pmn2_1", "property": "band gap", "method": {"name": "HSE06, without phonons or spin–orbit coupling, but for the values that name the coupling", "program": "dft", "known_error": "In our tests on 80 compounds of Cu or Ag, HSE06 missed the measured gap by 0.35 eV on average, and was usually too narrow."}, "notes": ["The change that spin–orbit coupling makes to the gap is from HSE06 made self-consistent with it."], "values": {"band_gap_eV": 1.14, "gap_type": "direct", "valence_top_at": "Γ", "conduction_bottom_at": "Γ", "least_direct_gap_eV": 1.14, "band_gap_with_spin_orbit_eV": 1.13, "least_direct_gap_with_spin_orbit_eV": 1.13}, "measured": ["Measured on Cu2CdSnS4 (tetragonal, I-42m): band gap 1.39 eV.", "Measured on Cu2CdSnS4 (tetragonal, I-42m): band gap 1.4 eV.", "Measured on Cu2CdSnS4 (stannite, I-42m): band gap 1.29 eV (direct)."], "structure": {"cell": {"a": 7.853, "b": 6.719, "c": 6.43}, "sites": [["Cu", "4b", 0.2504, 0.1677, 0], ["Cd", "2a", 0, 0.3335, 0.5015], ["Sn", "2a", 0, 0.6737, 0.9994], ["S", "2a", 0, 0.3235, 0.8981], ["S", "2a", 0, 0.6951, 0.3787], ["S", "4b", 0.257, 0.1477, 0.3573]], "relaxed_in": "r²SCAN", "starting_structure": "a guess, made by putting other elements into a known structure and scaling its cell"}, "ground_state": {"method": "r²SCAN", "program": "dft", "energy_above_hull_meV_per_atom": 9, "band_gap_eV": 0.33, "band_gap_with_spin_orbit_eV": 0.31, "magnetic_order": "none"}, "notes_on_the_results": {"notes": ["The coupling changes the ground state's gap, and its direct gaps on average, by so little that the bands are taken not to be inverted by it."]}, "run_times": {"this_property": ["HSE06 single point with band energies, 2 runs (16 atoms, bands at 3 k-points): 31 s (3×3×3 k-mesh) and 56 s (54 k-points) on 16 vCPUs (AMD EPYC).", "HSE06+SOC single point (16 atoms, 3×3×3 k-mesh): 3.0 min on 16 vCPUs (AMD EPYC).", "Together these used 72 vCPU-minutes."]}}